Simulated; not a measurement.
{"formula": "AlCrS3", "space_group": "Pnma", "property": "orbital make-up of the electronic states", "method": {"name": "r²SCAN, with Löwdin's projections of the states", "program": "our DFT code", "known_error": "In our tests on 61 crystals, our DFT code and VASP agreed within 0.05 eV on a centre and 1 point on a share nine times in ten, but another choice of orbitals often changes a share by 10 to 60% of itself, and typically moves a centre by 0.1 eV, or by 0.3 for an early metal's d and 0.7 for a metal's p."}, "notes": ["Our DFT code projects the states on free atoms' orbitals, made orthogonal by Löwdin's method, and our own script averages over energy, so counts and shares are approximate.", "A shell's centre is the mean energy of the middle 80% of its filled states, over all its element's atoms, and its marks are the means around their 10% and 90% points. Its count includes its share of the bonds, so a formally empty shell has one too.", "Energies are from the valence-band top, and states are counted down to −17 eV. A shell may have gaps between its marks, so its centre is a mean and needn't be a level. Weight in a distant band can pull a mark far out, and the centre too.", "The shares of the highest filled and the lowest empty state are means over any states that are degenerate with them. Those within 0.3 eV can differ, since a flatter band nearby can outweigh that state.", "The rest of the states lies in shells that aren't named, such as most elements' outer s, or in no orbital, as between the atoms. Most metals' empty p shells aren't projected on, so their neighbours' counts and shares take in part of that weight.", "The remaining notes are on the crystal's structure and ground state.", "r²SCAN can choose the wrong magnetic order, or give one to a crystal that really has none."], "caution": "The crystal's structure or ground state is in some doubt; see the notes after the results.", "values": {"filled_shells": {"Al 3p": {"electrons_per_atom": 1.6, "centre_eV": null, "lower_mark_eV": null, "upper_mark_eV": -2.0}, "Cr 3d": {"electrons_per_atom": 4.7, "centre_eV": -1.78, "lower_mark_eV": -4.8, "upper_mark_eV": -0.5}, "S 3p": {"electrons_per_atom": 4.7, "centre_eV": -2.51, "lower_mark_eV": -4.8, "upper_mark_eV": -0.7}}, "shares_within_0.3_eV_of_the_valence_band_top_percent": {"S 3p": 68, "Cr 3d": 28, "Al 3p": 1, "the rest": 3}, "shares_within_0.3_eV_of_the_conduction_band_bottom_percent": {"Cr 3d": 57, "S 3p": 28, "Al 3p": 3, "the rest": 12}, "shares_of_the_highest_filled_state_percent": {"S 3p": 65, "Cr 3d": 33, "the rest": 3}, "shares_of_the_lowest_empty_state_percent": {"Cr 3d": 57, "S 3p": 27, "Al 3p": 5, "the rest": 11}}, "structure": {"cell": {"a": 9.751, "b": 3.58, "c": 11.819}, "sites": [["Al", "4c", 0.2322, 0.25, 0.2046], ["Cr", "4c", 0.4045, 0.25, 0.8898], ["S", "4c", 0.2618, 0.25, 0.3917], ["S", "4c", 0.4045, 0.25, 0.6812], ["S", "4c", 0.4245, 0.25, 0.0962]], "relaxed_in": "r²SCAN", "starting_structure": "a guess, made by putting other elements into another crystal's structure, and relaxing or resizing it with learned potentials"}, "ground_state": {"method": "r²SCAN", "program": "our DFT code", "energy_above_hull_meV_per_atom": 0, "magnetic_order": "antiferromagnetic"}, "notes_on_the_results": {"notes": ["Part of Al 3p lies far down, among the s bands, which pull its lower mark down to −12.8 eV, and can pull its centre too, which comes out at −6.75 eV, so neither is given as a value.", "The remaining notes are on the crystal's structure and ground state.", "Without a U, the gap in r²SCAN of a compound with moments on an open d shell can be several times too narrow."]}, "run_times": {"this_property": ["Our DFT code, r²SCAN single point with density of states (20 atoms, 63 k-points, 480-point k-mesh for the density of states, spin-polarised): 88 s on 16 vCPUs (AMD EPYC)."]}}